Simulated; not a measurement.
{"formula": "Tl3InS3", "space_group": "P2_1/m", "property": "Bader charges", "method": {"name": "r²SCAN+rVV10, with Bader's analysis of the density", "program": "our DFT code", "known_error": "In our tests on over 100 crystals, our DFT code's and VASP's mean charges of an element differed by 0.01 e in the median, and by about 0.3 e at most, in perchlorates, where our DFT code's match a calculation with all the electrons."}, "notes": ["Sites are numbered by element in the order of the structure's list, and are given only where an element's atoms differ by 0.05 e or more.", "A Bader charge is not an oxidation state: in a salt it's usually smaller, and in an alloy it also counts how the atoms share the space.", "Our own script averages the atoms' charges, and gives any maximum of the density on a bond between two like atoms of a non-metal or metalloid to those atoms.", "The values leave out spin–orbit coupling.", "The remaining notes are on the crystal's structure and ground state.", "Without spin–orbit coupling, a narrow gap in r²SCAN+rVV10 of a compound of Sb, Te, Hg or Tl can be too wide as well as too narrow."], "values": {"mean_charges_e": {"Tl": 0.52, "In": 1.43, "S": -1.0}, "charges_of_unlike_sites_e": {"Tl1": 0.55, "Tl2": 0.49, "Tl3": 0.52}, "mean_basin_volumes_Å3": {"Tl": 31.3, "In": 15.2, "S": 25.6}}, "structure": {"cell": {"a": 8.404, "b": 3.905, "c": 11.355, "beta": 94.47}, "sites": [["Tl", "2e", 0.1098, 0.25, 0.3501], ["Tl", "2e", 0.1575, 0.25, 0.8624], ["Tl", "2e", 0.6624, 0.25, 0.881], ["In", "2e", 0.6129, 0.25, 0.3843], ["S", "2e", 0.1746, 0.25, 0.6041], ["S", "2e", 0.5904, 0.25, 0.1541], ["S", "2e", 0.6042, 0.25, 0.6146]], "relaxed_in": "r²SCAN+rVV10", "starting_structure": "a guess, made by putting other elements into another crystal's structure, and relaxing or resizing it with learned potentials"}, "ground_state": {"method": "r²SCAN+rVV10", "program": "our DFT code", "energy_above_hull_meV_per_atom": 0, "magnetic_order": "none"}, "run_times": {"this_property": ["Our DFT code, r²SCAN+rVV10 single point with Bader charges (14 atoms, 120 k-points): 13 s on 16 vCPUs (Intel Xeon)."]}}